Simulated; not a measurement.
{"material": "F-43m CdSe(110) on C2/c Lu₂SiO₅(10-1)", "family": "junctions of semiconductors and insulators", "design": {"substrate": "Lu2SiO5", "film": "CdSe F-43m", "fit": 1}, "method": "One abrupt interface between two stoichiometric slabs in vacuum, at 0 K, with the film strained to the substrate. Indices are on the axes of each space group's standard setting. Each crystal was relaxed beforehand in r²SCAN+rVV10 in VASP. The learned potential PET-MAD ranked its faces and endings, and with D3 chose the arrangement, and but for magnetic metals and some other magnets set the film's thinning and inner displacements and each slab's far face, which DFT holds as they are. r²SCAN+rVV10 in our DFT code (PAW, 480 eV, dipole correction) relaxed up to 6 Å on each side of the interface, and the same atoms of each slab alone, for up to three pairs of endings. The values are those of the pair with the highest work of separation less the cost of its two cuts, which is the potential's less what the bare slabs gain in DFT. Band edges are those of the unstrained bulk crystals in HSE06, plus any spin–orbit shift from r²SCAN in VASP, lined up by the atoms' potentials in each slab's middle, and followed to the interface along any field there.", "check_against_measurements": {"summary": "The valence offsets were compared with published measurements on 103 pairs, whatever face was measured, and the conduction offsets on 40, many of them derived from measured gaps. They were 0.91 and 0.93 eV off (root mean square). Half of the valence offsets were within 0.38 eV, but 19 missed by over 1 eV, and the worst by 3.9 eV. Sorted afterwards, those with a face that is said to be made neutral by a partly filled plane, or with a warning of a field, did no better than predicting no change, and those with a gap of over 6 eV were about 1.2 eV off. The work and the dipole are unchecked. About a fifth of the library was added after this comparison: most of its magnets, ordered alloys and semimetals, every crystal of over 24 atoms, and those with Pr, Nd or a noble gas.", "properties": {"valence offset": {"bar": "missed, with a mean error in a change of 0.92 eV, against a bar of 0.35 and 1.76 for predicting no change", "least_change_taken_as_resolved": "0.95 eV"}, "conduction offset": {"bar": "missed, with a mean error in a change of 0.70 eV, against a bar of 0.35 and 1.42 for predicting no change", "least_change_taken_as_resolved": "0.95 eV"}}}, "known_limit": "Where our DFT code holds a lanthanide's 4f shell in the core, it uses pslibrary's PAW files with an added f projector. That projector was set by agreement with VASP, so a repeat in VASP isn't wholly independent. Our DFT code often warns that a k-mesh, which is shifted off Γ, lacks the crystal's symmetry. For 107 bulk crystals with that warning, the HSE06 gaps were within 0.1 eV of VASP's. Its effect on the slabs is untested.", "warnings": ["The 4f electrons of Lu are held in the core, as for a trivalent atom, by pslibrary's PAW files with an added f projector that was set by agreement with VASP.", "Only those faces of Lu₂SiO₅ that have small cells were tried, so it may have one of lower energy.", "Nothing tests how far the two crystals would react in time, or whether this interface could be grown. Other faces, endings or oxygen contents can give very different values."], "caution": "Some of these results are doubtful; see the notes after them.", "substrate": {"formula": "Lu2SiO5", "space_group": "C2/c", "lattice_lengths_A": [14.141, 6.564, 10.09], "face": "(10-1)", "cells_in_the_ending": 1, "outer_planes_before_relaxing": "O₄, Lu₂ at 0.4 Å, Si₂O₂ at 1.0 Å, Lu₂O₂ at 1.7 Å", "on_the_relaxed_bare_face": "each element's outermost atom lies at a depth of 0.0 Å for O, 0.7 Å for Lu and 0.9 Å for Si", "hse06_gap_eV": 6.52, "r2scan_rvv10_gap_without_spin_orbit_coupling_eV": 5.37, "spin_orbit_coupling_included": true, "bare_ionisation_energy_eV": 8.35, "bare_electron_affinity_eV": 1.84}, "film": {"formula": "CdSe", "space_group": "F-43m", "lattice_lengths_A": [6.111, 6.111, 6.111], "face": "(110)", "cells_in_the_ending": 1, "outer_planes_before_relaxing": "CdSe, CdSe at 2.2 Å", "on_the_relaxed_bare_face": "each element's outermost atom lies at a depth of 0.0 Å for Se and 0.7 Å for Cd", "note": "The lattice lengths are the unstrained crystal's, and the bare levels the strained film's.", "hse06_gap_eV": 1.39, "r2scan_rvv10_gap_without_spin_orbit_coupling_eV": 1.01, "spin_orbit_coupling_included": true, "bare_ionisation_energy_eV": 6.17, "bare_electron_affinity_eV": 4.78}, "fit": "6 cells of CdSe(110) on 2 of Lu₂SiO₅(10-1), with [001] along [101], in 160.9 Å² and 388 atoms; the film is strained by +1.3% and +0.3% in the plane and −0.6% along its normal", "values": {"valence_offset_eV": 1.97, "conduction_offset_eV": -3.16, "work_of_separation_J_per_m2": 0.48, "shortest_distance_across_A": 2.21, "interface_dipole_eV": -0.22, "alignment": "straddling (type I), with the lower conduction edge in CdSe and the higher valence edge in CdSe"}, "standard_errors": {}, "definitions": {"valence_offset_eV": "The film's valence edge less the substrate's.", "conduction_offset_eV": "The film's conduction edge less the substrate's.", "work_of_separation_J_per_m2": "The energy to part the interface into two relaxed slabs, with the film still strained.", "shortest_distance_across_A": "The shortest distance between an atom of the substrate and one of the film.", "interface_dipole_eV": "How far joining raises the film's levels against the substrate's, from where a common vacuum level puts them."}, "search": ["the learned potential PET-MAD, with D3's dispersion, relaxed 32 placings, and has a work of separation of 0.50 J/m² for this one", "Lu₂SiO₅ ends, before relaxing and in one cell of its face, in O₄, Lu₂ at 0.4 Å, Si₂O₂ at 1.0 Å, Lu₂O₂ at 1.7 Å", "CdSe ends, before relaxing and in one cell of its face, in CdSe, CdSe at 2.2 Å"], "other_endings": [], "bonding": "shortest distance across 2.21 Å (Cd–O, the film's atom first); contacts within 1.17 times their covalent radii and 0.7 Å of both atoms' shortest: Cd–O 3.7 per nm² at 2.21–2.44 Å, Se–Lu 3.7 per nm² at 2.87–3.20 Å", "structure": {"cell_A": [[0.0, 12.253, 0.0], [-13.128, 0.0, 0.0], [0.0, 0.0, 56.0]], "symbols": "O O O O Lu Lu O O Si Si Lu Lu O O O O O O O O Lu Lu Si Si O O Lu Lu O O O O O O O O Lu Lu O O Si Si Lu Lu O O O O O O O O Lu Lu Si Si O O Lu Lu O O O O O O O O Lu Lu O O Si Si Lu Lu O O O O O O O O Lu Lu Si Si O O Lu Lu O O O O O O O O Lu Lu O O Si Si Lu Lu O O O O O O O O Lu Lu Si Si O O Lu Lu O O O O O O O O Lu Lu O O Si Si Lu Lu O O O O O O O O Lu Lu Si Si O O Lu Lu O O O O O O O O Lu Lu O O Si Si Lu Lu O O O O O O O O Lu Lu Si Si O O Lu Lu O O O O O O O O Lu Lu O O Si Si Lu Lu O O O O O O O O Lu Lu Si Si O O Lu Lu O O O O O O O O Lu Lu O O Si Si Lu Lu O O O O O O O O Lu Lu Si Si O O Lu Lu O O O O Cd Se Cd Se Cd Se Cd Se Cd Se Cd Se Cd Se Cd Se Cd Se Cd Se Cd Se Cd Se Cd Se Cd Se Cd Se Cd Se Cd Se Cd Se Cd Se Cd Se Cd Se Cd Se Cd Se Cd Se Cd Se Cd Se Cd Se Cd Se Cd Se Cd Se Cd Se Cd Se Cd Se Cd Se Cd Se Cd Se Cd Se Cd Se Cd Se Cd Se Cd Se Cd Se Cd Se Cd Se Cd Se Cd Se Cd Se Cd Se Cd Se Cd Se Cd Se Cd Se Cd Se Cd Se Cd Se Cd Se Cd Se Cd Se Cd Se Cd Se Cd Se Cd Se Cd Se Cd Se Cd Se Cd Se", "substrate_atoms": 256, "positions_from_the_learned_potential_A": [[-4.99, 6.61, 6.79], [-4.85, 0.48, 6.78], [-6.1, 9.15, 6.63], [-3.74, 3.03, 6.64], [-4.95, 4.59, 7.36], [-4.89, 10.71, 7.36], [-2.86, 10.24, 7.59], [-0.42, 4.11, 7.58], [-5.79, 7.82, 7.48], [-4.05, 1.69, 7.48], [-0.72, 2.13, 8.34], [-2.56, 8.26, 8.34], [-4.76, 8.42, 8.65], [-5.09, 2.29, 8.65], [-2.7, 1.16, 8.29], [-0.58, 7.29, 8.28], [-0.4, 12.23, 9.01], [-2.88, 6.1, 9.02], [-5.23, 5.07, 9.53], [-4.62, 11.19, 9.53], [-2.42, 11.43, 9.34], [-0.86, 5.31, 9.34], [-3.88, 5.7, 10.23], [-5.96, 11.82, 10.22], [-0.74, 3.16, 10.16], [-2.55, 9.29, 10.16], [-4.9, 9.03, 10.73], [-4.95, 2.9, 10.73], [-3.3, 4.39, 10.98], [-6.54, 10.52, 10.98], [-4.21, 6.93, 11.19], [-5.64, 0.8, 11.19], [-2.32, 11.74, 11.62], [-0.96, 5.61, 11.62], [-3.25, 1.99, 11.9], [-0.03, 8.12, 11.9], [-1.68, 9.61, 12.11], [-1.6, 3.48, 12.11], [-5.92, 3.15, 12.6], [-3.93, 9.28, 12.6], [-2.67, 0.68, 12.66], [-0.61, 6.81, 12.66], [-4.1, 7.18, 13.36], [-5.75, 1.05, 13.36], [-1.36, 1.28, 13.44], [-1.92, 7.41, 13.44], [-6.09, 6.33, 13.77], [-3.75, 0.2, 13.77], [-3.75, 5.1, 14.0], [-6.09, 11.23, 14.0], [-1.92, 10.15, 14.33], [-1.36, 4.02, 14.33], [-5.75, 4.25, 14.41], [-4.1, 10.38, 14.41], [-0.61, 10.75, 15.12], [-2.67, 4.62, 15.12], [-3.93, 8.28, 15.17], [-5.92, 2.15, 15.17], [-1.6, 1.82, 15.66], [-1.68, 7.95, 15.66], [-0.04, 9.43, 15.87], [-3.24, 3.3, 15.87], [-0.98, 11.97, 16.11], [-2.3, 5.84, 16.11], [-5.58, 4.53, 16.6], [-4.26, 10.66, 16.6], [-6.53, 7.07, 16.84], [-3.32, 0.94, 16.84], [-4.96, 2.42, 17.04], [-4.88, 8.55, 17.04], [-2.64, 8.22, 17.54], [-0.64, 2.09, 17.54], [-5.96, 5.74, 17.59], [-3.89, 11.87, 17.59], [-0.82, 12.24, 18.29], [-2.46, 6.12, 18.29], [-4.65, 6.35, 18.38], [-5.2, 0.22, 18.38], [-2.81, 11.4, 18.71], [-0.47, 5.27, 18.71], [-0.47, 10.16, 18.93], [-2.81, 4.04, 18.93], [-5.2, 2.96, 19.26], [-4.65, 9.09, 19.26], [-2.46, 9.32, 19.35], [-0.82, 3.19, 19.35], [-3.89, 3.56, 20.05], [-5.96, 9.69, 20.05], [-0.64, 1.09, 20.1], [-2.64, 7.22, 20.1], [-4.8, 6.92, 20.66], [-5.04, 0.79, 20.67], [-3.33, 2.23, 20.8], [-6.51, 8.36, 20.81], [-4.23, 4.78, 21.03], [-5.62, 10.9, 21.04], [-2.29, 9.69, 21.53], [-0.97, 3.49, 21.54], [-3.45, 12.13, 21.97], [-0.07, 6.02, 21.9], [-1.62, 7.62, 22.13], [-1.62, 1.37, 22.0], [-6.03, 1.05, 22.61], [-3.82, 7.21, 22.6], [-2.72, 10.81, 22.6], [-0.6, 4.64, 22.61], [-4.22, 4.98, 23.24], [-5.69, 11.06, 23.25], [-1.43, 11.56, 23.28], [-1.92, 5.14, 23.44], [-6.19, 3.98, 23.76], [-3.68, 10.14, 23.72], [-3.73, 2.93, 23.85], [-6.11, 9.01, 23.93], [-1.82, 7.73, 24.69], [-1.23, 2.02, 24.15], [-5.59, 1.89, 24.53], [-4.2, 8.06, 24.52], [-0.65, 8.85, 25.07], [-2.6, 2.46, 24.92], [-3.96, 5.99, 25.07], [-5.91, 12.08, 25.08], [-1.4, 12.07, 25.49], [-2.03, 5.68, 25.56], [-12.38, 8.45, 25.8], [-3.18, 1.07, 25.49], [-1.43, 9.98, 25.96], [-2.28, 3.61, 26.02], [-11.55, 6.61, 6.79], [-11.42, 0.48, 6.78], [-12.67, 9.15, 6.63], [-10.3, 3.03, 6.64], [-11.52, 4.59, 7.36], [-11.45, 10.71, 7.36], [-9.42, 10.24, 7.59], [-6.98, 4.11, 7.58], [-12.36, 7.82, 7.48], [-10.61, 1.69, 7.48], [-7.28, 2.13, 8.34], [-9.13, 8.26, 8.34], [-11.33, 8.42, 8.65], [-11.65, 2.29, 8.65], [-9.27, 1.16, 8.29], [-7.14, 7.29, 8.28], [-6.96, 12.23, 9.01], [-9.44, 6.1, 9.02], [-11.79, 5.07, 9.53], [-11.18, 11.19, 9.53], [-8.99, 11.43, 9.34], [-7.42, 5.31, 9.34], [-10.45, 5.7, 10.23], [-12.52, 11.82, 10.22], [-7.3, 3.16, 10.16], [-9.11, 9.29, 10.16], [-11.46, 9.03, 10.73], [-11.51, 2.9, 10.73], [-9.87, 4.39, 10.98], [-13.11, 10.52, 10.98], [-10.77, 6.93, 11.19], [-12.2, 0.8, 11.19], [-8.89, 11.74, 11.62], [-7.52, 5.61, 11.62], [-9.81, 1.99, 11.9], [-6.6, 8.12, 11.9], [-8.25, 9.61, 12.11], [-8.16, 3.48, 12.11], [-12.48, 3.15, 12.6], [-10.49, 9.28, 12.6], [-9.24, 0.68, 12.66], [-7.17, 6.81, 12.66], [-10.66, 7.18, 13.36], [-12.31, 1.05, 13.36], [-7.93, 1.28, 13.44], [-8.48, 7.41, 13.44], [-12.66, 6.33, 13.77], [-10.32, 0.2, 13.77], [-10.32, 5.1, 14.0], [-12.66, 11.23, 14.0], [-8.48, 10.15, 14.33], [-7.93, 4.02, 14.33], [-12.31, 4.25, 14.41], [-10.66, 10.38, 14.41], [-7.17, 10.75, 15.12], [-9.24, 4.62, 15.12], [-10.49, 8.28, 15.17], [-12.48, 2.15, 15.17], [-8.16, 1.82, 15.66], [-8.25, 7.95, 15.66], [-6.6, 9.43, 15.87], [-9.81, 3.3, 15.87], [-7.55, 11.97, 16.11], [-8.86, 5.84, 16.11], [-12.15, 4.53, 16.6], [-10.83, 10.66, 16.6], [-13.09, 7.07, 16.84], [-9.88, 0.94, 16.84], [-11.53, 2.42, 17.04], [-11.45, 8.55, 17.04], [-9.2, 8.22, 17.54], [-7.21, 2.09, 17.54], [-12.52, 5.74, 17.59], [-10.45, 11.87, 17.59], [-7.38, 12.24, 18.29], [-9.03, 6.12, 18.29], [-11.21, 6.35, 18.38], [-11.76, 0.22, 18.38], [-9.38, 11.4, 18.71], [-7.03, 5.27, 18.71], [-7.03, 10.16, 18.93], [-9.38, 4.04, 18.93], [-11.76, 2.96, 19.26], [-11.21, 9.09, 19.26], [-9.03, 9.32, 19.35], [-7.38, 3.19, 19.35], [-10.45, 3.56, 20.05], [-12.52, 9.69, 20.05], [-7.21, 1.09, 20.1], [-9.2, 7.22, 20.1], [-11.5, 6.87, 20.57], [-11.47, 0.74, 20.58], [-9.85, 2.24, 20.76], [-13.12, 8.37, 20.75], [-10.86, 4.78, 21.0], [-12.11, 10.91, 21.01], [-8.88, 9.61, 21.54], [-7.55, 3.56, 21.54], [-9.76, 12.15, 21.89], [-6.37, 5.98, 22.04], [-8.23, 7.49, 22.01], [-8.22, 1.49, 22.13], [-12.42, 1.05, 22.42], [-10.56, 7.18, 22.42], [-9.27, 10.76, 22.6], [-7.14, 4.67, 22.64], [-10.64, 5.05, 23.18], [-12.36, 11.18, 23.18], [-7.95, 11.24, 23.46], [-8.44, 5.43, 23.29], [-12.57, 4.14, 23.65], [-10.43, 10.27, 23.63], [-9.84, 3.02, 23.57], [-0.05, 9.14, 23.56], [-8.64, 8.15, 24.14], [-8.05, 1.59, 24.68], [-12.14, 2.05, 24.27], [-10.85, 8.18, 24.26], [-7.29, 8.56, 24.96], [-9.22, 2.69, 25.07], [-10.51, 6.17, 24.97], [-12.52, 0.04, 24.97], [-7.85, 11.81, 25.57], [-8.52, 5.91, 25.51], [-6.79, 7.17, 25.6], [-10.61, 2.27, 25.8], [-7.63, 9.73, 26.04], [-8.47, 3.82, 25.98], [-7.13, 8.41, 48.66], [-9.32, 7.22, 49.37], [-9.32, 5.81, 47.17], [-7.13, 4.3, 47.01], [-7.13, 8.85, 44.86], [-9.32, 7.34, 44.95], [-9.33, 5.82, 42.77], [-7.14, 4.32, 42.77], [-7.14, 8.89, 40.62], [-9.33, 7.38, 40.62], [-9.33, 5.82, 38.48], [-7.14, 4.32, 38.48], [-7.14, 8.89, 36.33], [-9.33, 7.38, 36.33], [-9.33, 5.82, 34.18], [-7.14, 4.32, 34.18], [-7.04, 8.8, 32.12], [-9.34, 7.43, 32.1], [-9.42, 5.8, 30.05], [-7.09, 4.58, 29.92], [-7.09, 8.79, 28.05], [-9.3, 7.31, 27.89], [-7.13, 2.29, 48.66], [-9.32, 1.1, 49.37], [-9.32, 11.93, 47.17], [-7.13, 10.43, 47.01], [-7.13, 2.73, 44.86], [-9.32, 1.21, 44.95], [-9.33, 11.95, 42.77], [-7.14, 10.45, 42.77], [-7.14, 2.76, 40.62], [-9.33, 1.26, 40.62], [-9.33, 11.95, 38.48], [-7.14, 10.45, 38.48], [-7.14, 2.76, 36.33], [-9.33, 1.26, 36.33], [-9.33, 11.95, 34.18], [-7.14, 10.45, 34.18], [-7.08, 2.85, 31.96], [-9.27, 1.25, 32.04], [-9.35, 11.63, 30.18], [-7.02, 10.43, 30.05], [-7.57, 2.93, 27.99], [-9.02, 0.72, 27.95], [-11.51, 8.41, 48.66], [-0.57, 7.22, 49.37], [-0.57, 5.81, 47.17], [-11.51, 4.3, 47.01], [-11.51, 8.85, 44.86], [-0.57, 7.34, 44.95], [-0.57, 5.82, 42.77], [-11.51, 4.32, 42.77], [-11.51, 8.89, 40.62], [-0.57, 7.38, 40.62], [-0.57, 5.82, 38.48], [-11.51, 4.32, 38.48], [-11.51, 8.89, 36.33], [-0.57, 7.38, 36.33], [-0.57, 5.82, 34.18], [-11.51, 4.32, 34.18], [-11.57, 8.87, 32.05], [-0.62, 7.37, 32.04], [-0.53, 5.51, 30.16], [-11.43, 4.09, 29.77], [-11.74, 8.25, 27.92], [-0.85, 6.86, 27.93], [-11.51, 2.29, 48.66], [-0.57, 1.1, 49.37], [-0.57, 11.93, 47.17], [-11.51, 10.43, 47.01], [-11.51, 2.73, 44.86], [-0.57, 1.21, 44.95], [-0.57, 11.95, 42.77], [-11.51, 10.45, 42.77], [-11.51, 2.76, 40.62], [-0.57, 1.26, 40.62], [-0.57, 11.95, 38.48], [-11.51, 10.45, 38.48], [-11.51, 2.76, 36.33], [-0.57, 1.26, 36.33], [-0.57, 11.95, 34.18], [-11.51, 10.45, 34.18], [-11.45, 2.74, 32.06], [-0.56, 1.31, 32.1], [-0.47, 11.94, 30.04], [-11.59, 10.24, 29.78], [-11.27, 2.1, 27.91], [-0.61, 1.19, 27.87], [-2.76, 8.41, 48.66], [-4.94, 7.22, 49.37], [-4.94, 5.81, 47.17], [-2.76, 4.3, 47.01], [-2.76, 8.85, 44.86], [-4.95, 7.34, 44.95], [-4.95, 5.82, 42.77], [-2.76, 4.32, 42.77], [-2.76, 8.89, 40.62], [-4.95, 7.38, 40.62], [-4.95, 5.82, 38.48], [-2.76, 4.32, 38.48], [-2.76, 8.89, 36.33], [-4.95, 7.38, 36.33], [-4.95, 5.82, 34.18], [-2.76, 4.32, 34.18], [-2.8, 8.97, 31.97], [-4.88, 7.33, 31.98], [-4.81, 6.1, 29.58], [-2.87, 4.33, 30.04], [-2.31, 9.06, 27.99], [-4.64, 7.88, 27.64], [-2.76, 2.29, 48.66], [-4.94, 1.1, 49.37], [-4.94, 11.93, 47.17], [-2.76, 10.43, 47.01], [-2.76, 2.73, 44.86], [-4.95, 1.21, 44.95], [-4.95, 11.95, 42.77], [-2.76, 10.45, 42.77], [-2.76, 2.76, 40.62], [-4.95, 1.26, 40.62], [-4.95, 11.95, 38.48], [-2.76, 10.45, 38.48], [-2.76, 2.76, 36.33], [-4.95, 1.26, 36.33], [-4.95, 11.95, 34.18], [-2.76, 10.45, 34.18], [-2.85, 2.69, 32.11], [-5.01, 1.21, 31.98], [-5.08, 12.21, 29.6], [-2.79, 10.71, 29.92], [-2.81, 2.69, 28.05], [-5.24, 1.73, 27.65]], "relaxed_positions_A": [[-4.99, 6.61, 6.79], [-4.85, 0.48, 6.78], [-6.1, 9.15, 6.63], [-3.74, 3.03, 6.64], [-4.95, 4.59, 7.36], [-4.89, 10.71, 7.36], [-2.86, 10.24, 7.59], [-0.42, 4.11, 7.58], [-5.79, 7.82, 7.48], [-4.05, 1.69, 7.48], [-0.72, 2.13, 8.34], [-2.56, 8.26, 8.34], [-4.76, 8.42, 8.65], [-5.09, 2.29, 8.65], [-2.7, 1.16, 8.29], [-0.58, 7.29, 8.28], [-0.4, 12.23, 9.01], [-2.88, 6.1, 9.02], [-5.23, 5.07, 9.53], [-4.62, 11.19, 9.53], [-2.42, 11.43, 9.34], [-0.86, 5.31, 9.34], [-3.88, 5.7, 10.23], [-5.96, 11.82, 10.22], [-0.74, 3.16, 10.16], [-2.55, 9.29, 10.16], [-4.9, 9.03, 10.73], [-4.95, 2.9, 10.73], [-3.3, 4.39, 10.98], [-6.54, 10.52, 10.98], [-4.21, 6.93, 11.19], [-5.64, 0.8, 11.19], [-2.32, 11.74, 11.62], [-0.96, 5.61, 11.62], [-3.25, 1.99, 11.9], [-0.03, 8.12, 11.9], [-1.68, 9.61, 12.11], [-1.6, 3.48, 12.11], [-5.92, 3.15, 12.6], [-3.93, 9.28, 12.6], [-2.67, 0.68, 12.66], [-0.61, 6.81, 12.66], [-4.1, 7.18, 13.36], [-5.75, 1.05, 13.36], [-1.36, 1.28, 13.44], [-1.92, 7.41, 13.44], [-6.09, 6.33, 13.77], [-3.75, 0.2, 13.77], [-3.75, 5.1, 14.0], [-6.09, 11.23, 14.0], [-1.92, 10.15, 14.33], [-1.36, 4.02, 14.33], [-5.75, 4.25, 14.41], [-4.1, 10.38, 14.41], [-0.61, 10.75, 15.12], [-2.67, 4.62, 15.12], [-3.93, 8.28, 15.17], [-5.92, 2.15, 15.17], [-1.6, 1.82, 15.66], [-1.68, 7.95, 15.66], [-0.04, 9.43, 15.87], [-3.24, 3.3, 15.87], [-0.98, 11.97, 16.11], [-2.3, 5.84, 16.11], [-5.58, 4.53, 16.6], [-4.26, 10.66, 16.6], [-6.53, 7.07, 16.84], [-3.32, 0.94, 16.84], [-4.96, 2.42, 17.04], [-4.88, 8.55, 17.04], [-2.64, 8.22, 17.54], [-0.64, 2.09, 17.54], [-5.96, 5.74, 17.59], [-3.89, 11.87, 17.59], [-0.82, 12.24, 18.29], [-2.46, 6.12, 18.29], [-4.65, 6.35, 18.38], [-5.2, 0.22, 18.38], [-2.81, 11.4, 18.71], [-0.47, 5.27, 18.71], [-0.47, 10.16, 18.93], [-2.81, 4.04, 18.93], [-5.2, 2.96, 19.26], [-4.65, 9.09, 19.26], [-2.46, 9.32, 19.35], [-0.82, 3.19, 19.35], [-3.89, 3.56, 20.05], [-5.96, 9.69, 20.05], [-0.64, 1.09, 20.1], [-2.64, 7.22, 20.1], [-4.8, 6.91, 20.63], [-5.04, 0.79, 20.63], [-3.34, 2.23, 20.81], [-6.5, 8.36, 20.82], [-4.23, 4.79, 21.03], [-5.62, 10.92, 21.04], [-2.29, 9.67, 21.51], [-0.97, 3.48, 21.52], [-3.43, 12.13, 21.92], [-0.07, 6.03, 21.86], [-1.63, 7.6, 22.06], [-1.61, 1.37, 21.97], [-6.02, 1.06, 22.55], [-3.83, 7.2, 22.55], [-2.72, 10.82, 22.56], [-0.6, 4.65, 22.56], [-4.2, 4.98, 23.2], [-5.68, 11.09, 23.21], [-1.42, 11.57, 23.24], [-1.93, 5.15, 23.39], [-6.17, 4.01, 23.69], [-3.7, 10.15, 23.68], [-3.76, 2.95, 23.87], [-6.1, 9.05, 23.91], [-1.81, 7.76, 24.61], [-1.22, 2.04, 24.09], [-5.64, 1.93, 24.42], [-4.19, 8.07, 24.42], [-0.62, 8.86, 25.0], [-2.58, 2.48, 24.9], [-3.94, 6.03, 25.0], [-5.92, 12.15, 25.0], [-1.36, 12.09, 25.43], [-2.02, 5.72, 25.48], [-12.37, 8.42, 25.74], [-3.09, 1.09, 25.53], [-1.39, 10.01, 25.89], [-2.25, 3.66, 25.98], [-11.55, 6.61, 6.79], [-11.42, 0.48, 6.78], [-12.67, 9.15, 6.63], [-10.3, 3.03, 6.64], [-11.52, 4.59, 7.36], [-11.45, 10.71, 7.36], [-9.42, 10.24, 7.59], [-6.98, 4.11, 7.58], [-12.36, 7.82, 7.48], [-10.61, 1.69, 7.48], [-7.28, 2.13, 8.34], [-9.13, 8.26, 8.34], [-11.33, 8.42, 8.65], [-11.65, 2.29, 8.65], [-9.27, 1.16, 8.29], [-7.14, 7.29, 8.28], [-6.96, 12.23, 9.01], [-9.44, 6.1, 9.02], [-11.79, 5.07, 9.53], [-11.18, 11.19, 9.53], [-8.99, 11.43, 9.34], [-7.42, 5.31, 9.34], [-10.45, 5.7, 10.23], [-12.52, 11.82, 10.22], [-7.3, 3.16, 10.16], [-9.11, 9.29, 10.16], [-11.46, 9.03, 10.73], [-11.51, 2.9, 10.73], [-9.87, 4.39, 10.98], [-13.11, 10.52, 10.98], [-10.77, 6.93, 11.19], [-12.2, 0.8, 11.19], [-8.89, 11.74, 11.62], [-7.52, 5.61, 11.62], [-9.81, 1.99, 11.9], [-6.6, 8.12, 11.9], [-8.25, 9.61, 12.11], [-8.16, 3.48, 12.11], [-12.48, 3.15, 12.6], [-10.49, 9.28, 12.6], [-9.24, 0.68, 12.66], [-7.17, 6.81, 12.66], [-10.66, 7.18, 13.36], [-12.31, 1.05, 13.36], [-7.93, 1.28, 13.44], [-8.48, 7.41, 13.44], [-12.66, 6.33, 13.77], [-10.32, 0.2, 13.77], [-10.32, 5.1, 14.0], [-12.66, 11.23, 14.0], [-8.48, 10.15, 14.33], [-7.93, 4.02, 14.33], [-12.31, 4.25, 14.41], [-10.66, 10.38, 14.41], [-7.17, 10.75, 15.12], [-9.24, 4.62, 15.12], [-10.49, 8.28, 15.17], [-12.48, 2.15, 15.17], [-8.16, 1.82, 15.66], [-8.25, 7.95, 15.66], [-6.6, 9.43, 15.87], [-9.81, 3.3, 15.87], [-7.55, 11.97, 16.11], [-8.86, 5.84, 16.11], [-12.15, 4.53, 16.6], [-10.83, 10.66, 16.6], [-13.09, 7.07, 16.84], [-9.88, 0.94, 16.84], [-11.53, 2.42, 17.04], [-11.45, 8.55, 17.04], [-9.2, 8.22, 17.54], [-7.21, 2.09, 17.54], [-12.52, 5.74, 17.59], [-10.45, 11.87, 17.59], [-7.38, 12.24, 18.29], [-9.03, 6.12, 18.29], [-11.21, 6.35, 18.38], [-11.76, 0.22, 18.38], [-9.38, 11.4, 18.71], [-7.03, 5.27, 18.71], [-7.03, 10.16, 18.93], [-9.38, 4.04, 18.93], [-11.76, 2.96, 19.26], [-11.21, 9.09, 19.26], [-9.03, 9.32, 19.35], [-7.38, 3.19, 19.35], [-10.45, 3.56, 20.05], [-12.52, 9.69, 20.05], [-7.21, 1.09, 20.1], [-9.2, 7.22, 20.1], [-11.49, 6.88, 20.55], [-11.48, 0.76, 20.55], [-9.86, 2.23, 20.76], [-13.12, 8.36, 20.76], [-10.87, 4.8, 21.0], [-12.11, 10.92, 21.0], [-8.88, 9.6, 21.52], [-7.56, 3.55, 21.52], [-9.77, 12.16, 21.85], [-6.4, 6.0, 21.95], [-8.24, 7.49, 21.98], [-8.22, 1.47, 22.06], [-12.42, 1.06, 22.39], [-10.56, 7.18, 22.39], [-9.26, 10.78, 22.56], [-7.14, 4.69, 22.58], [-10.65, 5.08, 23.14], [-12.35, 11.21, 23.14], [-7.93, 11.26, 23.4], [-8.45, 5.45, 23.25], [-12.57, 4.16, 23.61], [-10.43, 10.29, 23.6], [-9.87, 3.05, 23.52], [0.0, 9.18, 23.51], [-8.64, 8.17, 24.09], [-8.05, 1.63, 24.6], [-12.14, 2.07, 24.19], [-10.85, 8.2, 24.19], [-7.3, 8.6, 24.92], [-9.24, 2.73, 25.0], [-10.51, 6.2, 24.9], [-12.5, 0.08, 24.91], [-7.84, 11.85, 25.49], [-8.53, 5.95, 25.44], [-6.83, 7.21, 25.58], [-10.62, 2.27, 25.73], [-7.63, 9.79, 25.99], [-8.49, 3.87, 25.9], [-7.12, 8.4, 48.61], [-9.31, 7.21, 49.33], [-9.31, 5.8, 47.12], [-7.12, 4.29, 46.97], [-7.12, 8.84, 44.82], [-9.31, 7.33, 44.9], [-9.31, 5.82, 42.73], [-7.13, 4.31, 42.72], [-7.13, 8.88, 40.58], [-9.31, 7.37, 40.58], [-9.31, 5.82, 38.43], [-7.13, 4.31, 38.43], [-7.13, 8.88, 36.28], [-9.31, 7.37, 36.28], [-9.31, 5.82, 34.14], [-7.13, 4.31, 34.14], [-7.04, 8.8, 32.07], [-9.34, 7.43, 32.06], [-9.42, 5.82, 29.98], [-7.09, 4.59, 29.89], [-7.07, 8.78, 27.97], [-9.29, 7.34, 27.83], [-7.12, 2.28, 48.61], [-9.31, 1.09, 49.33], [-9.31, 11.93, 47.12], [-7.12, 10.42, 46.97], [-7.12, 2.72, 44.82], [-9.31, 1.2, 44.9], [-9.31, 11.94, 42.73], [-7.13, 10.44, 42.72], [-7.13, 2.75, 40.58], [-9.31, 1.25, 40.58], [-9.31, 11.94, 38.43], [-7.13, 10.44, 38.43], [-7.13, 2.75, 36.28], [-9.31, 1.25, 36.28], [-9.31, 11.94, 34.14], [-7.13, 10.44, 34.14], [-7.08, 2.83, 31.92], [-9.27, 1.24, 31.99], [-9.33, 11.63, 30.1], [-7.0, 10.43, 29.99], [-7.55, 2.94, 27.95], [-9.02, 0.74, 27.88], [-11.5, 8.4, 48.61], [-0.56, 7.21, 49.33], [-0.56, 5.8, 47.12], [-11.5, 4.29, 46.97], [-11.5, 8.84, 44.82], [-0.56, 7.33, 44.9], [-0.56, 5.82, 42.73], [-11.5, 4.31, 42.72], [-11.5, 8.88, 40.58], [-0.56, 7.37, 40.58], [-0.56, 5.82, 38.43], [-11.5, 4.31, 38.43], [-11.5, 8.88, 36.28], [-0.56, 7.37, 36.28], [-0.56, 5.82, 34.14], [-11.5, 4.31, 34.14], [-11.56, 8.88, 32.0], [-0.6, 7.36, 31.99], [-0.54, 5.51, 30.09], [-11.43, 4.11, 29.72], [-11.74, 8.26, 27.85], [-0.85, 6.87, 27.87], [-11.5, 2.28, 48.61], [-0.56, 1.09, 49.33], [-0.56, 11.93, 47.12], [-11.5, 10.42, 46.97], [-11.5, 2.72, 44.82], [-0.56, 1.2, 44.9], [-0.56, 11.94, 42.73], [-11.5, 10.44, 42.72], [-11.5, 2.75, 40.58], [-0.56, 1.25, 40.58], [-0.56, 11.94, 38.43], [-11.5, 10.44, 38.43], [-11.5, 2.75, 36.28], [-0.56, 1.25, 36.28], [-0.56, 11.94, 34.14], [-11.5, 10.44, 34.14], [-11.44, 2.75, 32.0], [-0.54, 1.31, 32.06], [-0.46, 11.96, 29.97], [-11.58, 10.25, 29.72], [-11.27, 2.12, 27.85], [-0.6, 1.21, 27.82], [-2.74, 8.4, 48.61], [-4.93, 7.21, 49.33], [-4.93, 5.8, 47.12], [-2.75, 4.29, 46.97], [-2.74, 8.84, 44.82], [-4.93, 7.33, 44.9], [-4.94, 5.82, 42.73], [-2.75, 4.31, 42.72], [-2.75, 8.88, 40.58], [-4.94, 7.37, 40.58], [-4.94, 5.82, 38.43], [-2.75, 4.31, 38.43], [-2.75, 8.88, 36.28], [-4.94, 7.37, 36.28], [-4.94, 5.82, 34.14], [-2.75, 4.31, 34.14], [-2.79, 8.95, 31.92], [-4.88, 7.33, 31.95], [-4.81, 6.1, 29.55], [-2.88, 4.31, 29.99], [-2.32, 9.06, 27.95], [-4.62, 7.87, 27.59], [-2.74, 2.28, 48.61], [-4.93, 1.09, 49.33], [-4.93, 11.93, 47.12], [-2.75, 10.42, 46.97], [-2.74, 2.72, 44.82], [-4.93, 1.2, 44.9], [-4.94, 11.94, 42.73], [-2.75, 10.44, 42.72], [-2.75, 2.75, 40.58], [-4.94, 1.25, 40.58], [-4.94, 11.94, 38.43], [-2.75, 10.44, 38.43], [-2.75, 2.75, 36.28], [-4.94, 1.25, 36.28], [-4.94, 11.94, 34.14], [-2.75, 10.44, 34.14], [-2.83, 2.68, 32.06], [-5.0, 1.2, 31.95], [-5.06, 12.22, 29.56], [-2.79, 10.71, 29.9], [-2.82, 2.67, 27.97], [-5.25, 1.73, 27.59]], "largest_force_eV_per_A": 0.014}, "notes_on_the_results": {"warnings": ["The joined cell has rearranged, moving an atom of O in Lu₂SiO₅ by 1.4 Å, and another search could end elsewhere."]}, "run_times": ["structure search with the learned potential PET-MAD and D3 (388 atoms): 1,818 s on 16 vCPUs (AMD EPYC).", "r²SCAN+rVV10 potentials and edges of a bulk crystal in our DFT code (32 atoms): 26 s on 16 vCPUs (AMD EPYC).", "HSE06 band edges of a bulk crystal in our DFT code (32 atoms): 62 s on 60 vCPUs (AMD EPYC).", "r²SCAN+rVV10 potentials and edges of a bulk crystal in our DFT code (2 atoms): 6 s on 16 vCPUs (Intel Xeon).", "HSE06 band edges of a bulk crystal in our DFT code (2 atoms): 11 s on 16 vCPUs (Intel Xeon).", "r²SCAN+rVV10 relaxation of a slab in our DFT code, 2 runs (388 atoms): 3,530 to 4,721 s each on 60 vCPUs (AMD EPYC).", "r²SCAN+rVV10 single point of a slab in our DFT code (388 atoms): 1,183 s on 60 vCPUs (AMD EPYC).", "r²SCAN+rVV10 relaxation of a slab in our DFT code (256 atoms): 3,999 s on 16 vCPUs (Intel Xeon).", "r²SCAN+rVV10 single point of a slab in our DFT code (256 atoms): 1,119 s on 16 vCPUs (Intel Xeon).", "r²SCAN+rVV10 relaxation of a slab in our DFT code (132 atoms): 190 s on 16 vCPUs (AMD EPYC).", "r²SCAN+rVV10 single point of a slab in our DFT code (132 atoms): 198 s on 16 vCPUs (AMD EPYC)."]}